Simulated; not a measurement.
{"formula": "Zr2RhIrGe2", "space_group": "Pmc2_1", "property": "Bader charges", "method": {"name": "r²SCAN, with Bader's analysis of the density", "program": "our DFT code", "known_error": "In our tests on over 100 crystals, our DFT code's and VASP's mean charges of an element differed by 0.01 e in the median, and by about 0.3 e at most, in perchlorates, where our DFT code's match a calculation with all the electrons."}, "notes": ["A Bader charge is not an oxidation state: in a salt it's usually smaller, and in an alloy it also counts how the atoms share the space.", "Our own script averages the atoms' charges, and gives any maximum of the density on a bond between two like atoms of a non-metal or metalloid to those atoms.", "Electrons between the atoms, as in an electride, count as an atom's unless the density has a maximum there.", "The values leave out spin–orbit coupling."], "structure": {"cell": {"a": 4.022, "b": 7.549, "c": 6.617}, "sites": [["Zr", "2a", 0, 0.0594, 0], ["Zr", "2b", 0.5, 0.4396, 0.0406], ["Rh", "2a", 0, 0.3159, 0.373], ["Ir", "2b", 0.5, 0.1841, 0.6676], ["Ge", "2a", 0, 0.3663, 0.7526], ["Ge", "2b", 0.5, 0.1351, 0.2891]], "relaxed_in": "r²SCAN", "starting_structure": "a guess, made by putting other elements into another crystal's structure, and relaxing or resizing it with learned potentials"}, "values": {"mean_charges_e": {"Zr": 1.64, "Rh": -0.96, "Ir": -1.39, "Ge": -0.47}, "mean_basin_volumes_Å3": {"Zr": 13.8, "Rh": 18.7, "Ir": 21.4, "Ge": 16.3}}, "ground_state": {"method": "r²SCAN", "program": "our DFT code", "energy_above_hull_meV_per_atom": 0, "magnetic_order": "none"}, "run_times": {"this_property": ["Our DFT code, r²SCAN single point with Bader charges (12 atoms, 450 k-points): 25 s on 16 vCPUs (AMD EPYC)."]}}